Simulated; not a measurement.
{"formula": "BaRuOF4", "space_group": "Pbcm", "property": "effective masses", "method": {"name": "r²SCAN without spin–orbit coupling or phonons, as the bare bands' conductivity masses, averaged over each edge's carriers at 300 K", "program": "The DFT code and BoltzTraP2 26.3.1"}, "notes": ["A carrier's mass is the harmonic mean over directions.", "The distance to the next band is the least at one k-point, among the states within 0.1 eV of the edge.", "The masses are averaged over magnetic domains.", "The moments are held in their order, which a real crystal may have lost at 300 K. Another order, even of nearly the same energy, can halve or double a heavy mass.", "Values are capped at 50 mₑ. A heavier mass is only rough, and the interpolation's noise can make it far too light.", "The remaining notes are on the crystal's structure and ground state.", "r²SCAN can choose the wrong magnetic order, or give one to a crystal that really has none."], "caution": "Some of these results are doubtful; see the notes after them.", "structure": {"cell": {"a": 5.092, "b": 13.908, "c": 5.58}, "sites": [["Ba", "4d", 0.2372, 0.0922, 0.25], ["Ru", "4d", 0.1803, 0.8244, 0.25], ["O", "4c", 0.9584, 0.25, 0], ["F", "4d", 0.1254, 0.413, 0.25], ["F", "4d", 0.4909, 0.2559, 0.25], ["F", "8e", 0.3161, 0.5804, 0.5079]], "relaxed_in": "r²SCAN", "starting_structure": "a guess, made by putting other elements into another crystal's structure, and relaxing or resizing it with learned potentials"}, "values": {"electron_mass_mₑ": 41, "electron_masses_by_direction_mₑ": {"along c": 27, "along a": 40, "along b": "over 50"}, "electron_density_of_states_mass_mₑ": 15, "effective_density_of_conduction_states_at_300_K_per_cm3": 1.4e+21, "distance_to_the_next_conduction_band_of_its_spin_eV": 0.0, "hole_mass_mₑ": 38, "hole_masses_by_direction_mₑ": {"along a": 22, "along c": 34, "along b": "over 50"}, "hole_density_of_states_mass_mₑ": 13, "effective_density_of_valence_states_at_300_K_per_cm3": 1.2e+21, "distance_to_the_next_valence_band_of_its_spin_eV": 0.0}, "ground_state": {"method": "r²SCAN", "program": "dft", "energy_above_hull_meV_per_atom": 7, "magnetic_order": "antiferromagnetic"}, "notes_on_the_results": {"notes": ["Electrons: 27.3 mₑ along c, 40.5 along a and 84 along b, with a harmonic mean of 41.0. Their density-of-states mass, with all bands and valleys, is 14.9 mₑ. At the edge's own wavevector, the next band of its spin lies 0.03 eV higher. Among the states within 0.1 eV of the edge, that vertical distance falls to zero.", "Holes: 21.6 mₑ along a, 34.3 along c and 210 along b, with a harmonic mean of 37.5. Their density-of-states mass, with all bands and valleys, is 13.4 mₑ. At the edge's own wavevector, the next band of its spin lies 0.02 eV lower. Among the states within 0.1 eV of the edge, that vertical distance falls to zero.", "The gap of these bands, 0.59 eV, is well under HSE06's, 2.02, so their edges may be other states than the real ones, or have other shapes.", "The magnetic cell is twice as large as the crystal's primitive cell. That folds the bands, so the next band can be the same one, brought from another wavevector.", "The remaining notes are on the crystal's structure and ground state.", "In its magnetic order, a distortion strains the crystal by up to 0.5% and shifts atoms by up to 0.02 Å, which is averaged out in the structure that is given.", "Without a U, the gap in r²SCAN of a compound with moments on an open d shell can be several times too narrow.", "The ground state leaves out spin–orbit coupling, which is strong on Ru, and can change or remove the moments, and with them the order and any gap."], "on_the_method": {"known_error": "We have no test on magnets or on bands as narrow as its electrons' and holes', whose masses depend strongly on the functional, and whose real carriers often hop as small polarons."}}, "run_times": {"this_property": ["r²SCAN single point with band energies, 5 runs (56 atoms, 60 k-points, spin-polarised): from 51 s (bands at 1 k-point) to 10 min (bands at 320 k-points) on 16 vCPUs, summing to 22 min.", "BoltzTraP2, band interpolation and Boltzmann transport (56 atoms, 24 bands, 45 irreducible k-points): 3 s on 4 vCPUs (AMD EPYC).", "Together these used 5.9 vCPU-hours."]}}